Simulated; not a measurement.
{"formula": "La2As4O9", "space_group": "P-1", "property": "dielectric response", "method": {"name": "r²SCAN perturbation theory, at 0 K", "program": "dft", "known_error": "In our tests against measurements, in r²SCAN, electronic permittivities of main-group and closed-shell compounds were typically 4% too high (65 crystals)."}, "notes": ["The indices and the reflectance, at normal incidence, hold well below the gap and above the vibrations, and the polarisability is by Clausius and Mossotti's relation. A single permittivity is a mean over directions, and the single index and the reflectance follow from the mean electronic permittivity. The principal indices are listed lowest first, and the birefringence is their spread.", "Tensors have x along a and y in the plane of a and b, and a Born tensor is that of the atom at its site's listed position, with a row for each direction of the field. An element's sites are numbered in the structure's order.", "The listed frequencies are harmonic, at Γ and transverse, with each degenerate set given once. Stability away from Γ wasn't calculated.", "The remaining notes are on the crystal's structure and ground state.", "The gap in r²SCAN is typically 20 to 30% too narrow, by our tests."], "caution": "Some of these results are doubtful; see the notes after them.", "structure": {"cell": {"a": 7.022, "b": 7.819, "c": 9.796, "alpha": 96.16, "beta": 104.29, "gamma": 104.54}, "sites": [["La", "2i", 0.2165, 0.0326, 0.4014], ["La", "2i", 0.2465, 0.557, 0.3801], ["As", "2i", 0.1723, 0.2794, 0.0606], ["As", "2i", 0.2548, 0.4228, 0.7125], ["As", "2i", 0.3083, 0.8464, 0.7041], ["As", "2i", 0.3177, 0.7373, 0.0811], ["O", "2i", 0.0104, 0.279, 0.6725], ["O", "2i", 0.1028, 0.8073, -0.0117], ["O", "2i", 0.1273, 0.9484, 0.6279], ["O", "2i", 0.1456, 0.6038, 0.6434], ["O", "2i", 0.1816, 0.5162, 0.1109], ["O", "2i", 0.2227, 0.253, 0.2385], ["O", "2i", 0.3424, 0.369, 0.5624], ["O", "2i", 0.3569, 0.8329, 0.2565], ["O", "2i", 0.4087, 0.8344, 0.5539]], "relaxed_in": "r²SCAN", "starting_structure": "a guess, made by putting other elements into another crystal's structure, and relaxing or resizing it with learned potentials"}, "values": {"static_permittivity": null, "electronic_permittivity": 3.71, "ionic_permittivity": null, "refractive_index": 1.93, "principal_refractive_indices": [1.887, 1.936, 1.954], "birefringence": 0.066, "reflectance_below_the_gap": 0.1, "electronic_polarisability_Å3_per_formula_unit": 28.1, "static_permittivity_tensor": null, "electronic_permittivity_tensor": [[3.7, 0, 0.1], [0, 3.79, -0.05], [0.1, -0.05, 3.64]], "born_charges_e": [{"site": "La1", "mean": 4.49, "tensor": [[4.71, 0.08, 0.22], [-0.08, 5.15, -0.24], [-0.24, -0.21, 3.62]]}, {"site": "La2", "mean": 3.93, "tensor": [[3.99, -0.2, 0.1], [-0.04, 3.54, 0.01], [-0.11, -0.01, 4.25]]}, {"site": "As1", "mean": 2.63, "tensor": [[2.29, 0.17, 0.54], [-0.2, 2.64, -0.12], [0.8, 0.27, 2.96]]}, {"site": "As2", "mean": 2.41, "tensor": [[2.76, 0.24, -0.36], [-0.07, 2.43, -0.27], [-0.33, -0.18, 2.03]]}, {"site": "As3", "mean": 2.71, "tensor": [[2.6, -0.1, -0.16], [0.16, 3.44, 0.04], [-0.14, -0.01, 2.1]]}, {"site": "As4", "mean": 2.67, "tensor": [[2.1, -0.26, 0.6], [0.13, 2.66, 0.14], [0.6, -0.31, 3.26]]}, {"site": "O1", "mean": -2.06, "tensor": [[-2.67, -0.61, -0.69], [-0.88, -2.45, -0.46], [-0.1, -0.03, -1.07]]}, {"site": "O2", "mean": -1.97, "tensor": [[-3.15, 0.06, -0.73], [0.03, -1.06, 0.08], [-2.09, 0.13, -1.69]]}, {"site": "O3", "mean": -2.08, "tensor": [[-2.92, 0.69, -0.72], [0.91, -1.78, 0.85], [-0.07, 0.42, -1.55]]}, {"site": "O4", "mean": -2.06, "tensor": [[-1.6, -0.08, -0.34], [-0.05, -3.37, -0.12], [-0.08, 0.11, -1.23]]}, {"site": "O5", "mean": -1.94, "tensor": [[-0.82, -0.02, 0.13], [-0.08, -3.44, -0.11], [0.17, -0.05, -1.56]]}, {"site": "O6", "mean": -2.15, "tensor": [[-1.11, 0.28, -0.24], [0.14, -2.17, 1.05], [0.28, 0.53, -3.18]]}, {"site": "O7", "mean": -2.13, "tensor": [[-2.28, 0.12, 0.87], [0.25, -1.58, 0.02], [0.33, 0.06, -2.52]]}, {"site": "O8", "mean": -2.16, "tensor": [[-1.42, -0.13, 0.25], [0.07, -2.07, -0.72], [0.84, -0.43, -2.97]]}, {"site": "O9", "mean": -2.3, "tensor": [[-2.49, -0.24, 0.54], [-0.31, -1.94, -0.15], [0.15, -0.28, -2.45]]}], "infrared_active_frequencies_cm-1": [19, 69, 78, 90, 93, 120, 124, 137, 140, 151, 158, 172, 177, 185, 193, 202, 219, 227, 238, 249, 266, 282, 309, 321, 328, 350, 355, 377, 422, 433, 454, 491, 499, 560, 605, 616, 636, 684, 770, 778, 792, 795], "permittivity_that_each_adds": null, "other_optical_frequencies_cm-1": [40, 65, 73, 86, 87, 100, 106, 114, 117, 127, 135, 139, 146, 151, 164, 175, 193, 200, 205, 208, 234, 245, 246, 260, 284, 307, 316, 350, 355, 381, 388, 424, 441, 447, 495, 512, 561, 576, 617, 647, 656, 757, 779, 804, 823], "highest_polar_longitudinal_frequency_cm-1": 832}, "ground_state": {"method": "r²SCAN", "program": "dft", "energy_above_hull_meV_per_atom": 4, "magnetic_order": "none"}, "notes_on_the_results": {"notes": ["The static permittivity is too unsure to count as a result. A polar vibration, at 19 cm⁻¹, is too near zero to tell whether the crystal would distort, since for such a vibration a real frequency under 23 cm⁻¹ can't be told from an imaginary one. As calculated, the static permittivity would be principal values of 9.97, 11.5 and 17.0, with a mean of 12.8. The polar vibrations' mean frequency, weighted by what each adds and taken over inverse squares, is only roughly 35 cm⁻¹.", "The lowest optical vibration's kinetic energy is 48% As, 40% O and 12% La, and the highest one's 88% O and 12% As.", "The structure's symmetry forbids piezoelectricity.", "The remaining notes are on the crystal's structure and ground state.", "Learned potentials relaxed some other structures of this formula and put them higher, and DFT didn't calculate them, so one may still be lower."]}, "run_times": {"this_property": ["r²SCAN DFPT Γ-point phonons, permittivity and Born charges with their ground state (30 atoms, 24 k-points, further k-points of its own for the field's response): 1.9 min on 16 vCPUs (AMD EPYC)."]}}